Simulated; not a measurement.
{"formula": "RbGd(NH2)4", "space_group": "C2/c", "property": "phonon spectrum", "method": {"name": "harmonic phonons by finite displacements in r²SCAN", "program": "Our DFT code for the forces and phonopy 4.13 for the interpolation, with our own scripts for the force constants and sums", "known_error": "In our tests of r²SCAN, 11 of 136 crystals with a measured structure had an imaginary mode, and in 7 crystals whose lowest mode was at 20i to 73i cm⁻¹, VASP's lay within 9 cm⁻¹ of it."}, "notes": ["The force constants are from frozen waves at 6 distinct wavevectors, on a superlattice that is at least 11 Å across.", "The LO–TO splitting is from Born charges and ε∞ found by perturbation theory in our DFT code with PBEsol, on the crystal as relaxed in PBEsol, so the longitudinal modes and the highest frequency are less sure than the rest.", "The zone's boundary is listed only where a wave doubles the cell.", "The dispersion's lines are in the reciprocal axes of the conventional cell, and run from Γ up to the wave that doubles the primitive cell. A point with * is interpolated, which is least sure for the lowest branches, and can make a real mode imaginary. At ζ = 0 the longitudinal modes have their shift for that direction.", "A negative frequency is an imaginary one.", "Wavevectors q are in the reciprocal axes of the conventional cell. After ≡ comes the shortest equivalent one.", "The remaining notes are on the crystal's structure and ground state.", "The gap in r²SCAN is typically 20 to 30% too narrow, by our tests.", "r²SCAN can choose the wrong magnetic order, or give one to a crystal that really has none."], "caution": "Some of these results are doubtful; see the notes after them.", "structure": {"cell": {"a": 7.322, "b": 17.286, "c": 5.907, "beta": 116.94}, "sites": [["Rb", "4e", 0, 0.1925, 0.25], ["Gd", "4e", 0, 0.433, 0.25], ["N", "8f", 0.207, 0.4565, 0.6999], ["N", "8f", 0.2086, 0.3377, 0.1868], ["H", "8f", 0.1494, 0.0206, 0.2286], ["H", "8f", 0.1485, 0.1462, 0.7841], ["H", "8f", 0.1532, 0.3086, 0.0183], ["H", "8f", 0.2087, 0.4214, 0.8399]], "relaxed_in": "r²SCAN", "starting_structure": "a guess, made by putting other elements into another crystal's structure, and relaxing or resizing it with learned potentials"}, "values": {"has_imaginary_modes": true, "most_imaginary_frequency_cm-1": -107, "most_imaginary_at": "Γ", "highest_frequency_cm-1": 3498, "optical_frequencies_at_gamma_cm-1": [-107, -63, 12, 46, 68, 70, 85, 85, 88, 104, 112, 120, 131, 142, 144, 153, 155, 164, 182, 198, 205, 205, 227, 257, 267, 269, 271, 300, 301, 308, 322, 326, 332, 336, 342, 348, 362, 369, 387, 388, 399, 405, 409, 416, 428, 454, 464, 498, 507, 513, 534, 558, 611, 643, 667, 677, 710, 1501, 1520, 1530, 1535, 1537, 1544, 1552, 1552, 3390, 3391, 3391, 3391, 3413, 3414, 3414, 3414, 3492, 3493, 3494, 3495, 3496, 3497, 3497, 3498], "frequencies_at_zone_boundary_cm-1": {"q = (1, 0, 0) ≡ (0, 1, 0)": [-104, -75, 24, 31, 35, 39, 51, 62, 70, 71, 83, 87, 101, 115, 119, 134, 137, 153, 158, 162, 174, 181, 204, 206, 208, 224, 259, 267, 269, 287, 290, 309, 316, 322, 331, 335, 349, 354, 355, 366, 372, 373, 379, 402, 403, 411, 420, 455, 465, 470, 498, 514, 536, 536, 564, 628, 642, 669, 678, 710, 1501, 1520, 1530, 1534, 1538, 1544, 1550, 1553, 3390, 3391, 3391, 3392, 3413, 3414, 3414, 3414, 3492, 3493, 3494, 3494, 3496, 3497, 3497, 3498], "q = (1, 0, 1/2) ≡ (0, 1, 1/2)": [-72, -72, 44, 44, 54, 54, 59, 59, 79, 79, 82, 82, 110, 110, 120, 120, 143, 143, 147, 147, 186, 186, 194, 194, 201, 201, 264, 264, 270, 270, 300, 300, 321, 321, 337, 337, 338, 338, 367, 367, 397, 397, 402, 402, 411, 411, 429, 429, 458, 458, 494, 494, 516, 516, 583, 583, 657, 657, 688, 688, 1518, 1518, 1529, 1529, 1539, 1539, 1553, 1553, 3391, 3391, 3392, 3392, 3413, 3413, 3415, 3415, 3493, 3493, 3495, 3495, 3497, 3497, 3497, 3497], "q = (1/2, 1/2, 1/2)": [-72, 31, 37, 42, 47, 52, 58, 71, 76, 82, 88, 108, 110, 118, 123, 130, 137, 143, 145, 149, 165, 172, 185, 188, 214, 228, 260, 264, 272, 283, 294, 303, 326, 329, 333, 336, 342, 344, 351, 357, 362, 384, 396, 399, 400, 428, 437, 443, 458, 475, 478, 500, 510, 535, 575, 576, 660, 664, 682, 682, 1516, 1516, 1533, 1534, 1536, 1540, 1549, 1556, 3391, 3391, 3392, 3393, 3413, 3414, 3414, 3414, 3493, 3493, 3493, 3494, 3496, 3497, 3497, 3498], "q = (0, 0, 1/2)": [-64, -64, 28, 28, 54, 54, 61, 61, 69, 69, 92, 92, 111, 111, 119, 119, 145, 145, 153, 153, 176, 176, 197, 197, 201, 201, 265, 265, 269, 269, 295, 295, 327, 327, 338, 338, 349, 349, 367, 367, 379, 379, 406, 406, 414, 414, 420, 420, 470, 470, 494, 494, 510, 510, 580, 580, 659, 659, 688, 688, 1518, 1518, 1530, 1530, 1539, 1539, 1552, 1552, 3392, 3392, 3392, 3392, 3413, 3413, 3414, 3414, 3493, 3493, 3494, 3494, 3497, 3497, 3498, 3498], "q = (1/2, 1/2, 0)": [-44, -40, 32, 37, 38, 41, 51, 68, 76, 82, 94, 95, 112, 114, 127, 138, 143, 146, 154, 158, 167, 167, 182, 188, 209, 212, 257, 263, 266, 269, 297, 312, 324, 325, 328, 340, 341, 346, 349, 367, 379, 390, 397, 402, 408, 420, 426, 429, 457, 476, 498, 500, 519, 543, 554, 607, 647, 668, 674, 699, 1503, 1517, 1530, 1537, 1540, 1543, 1549, 1552, 3391, 3391, 3391, 3391, 3413, 3414, 3414, 3414, 3492, 3493, 3494, 3494, 3496, 3497, 3497, 3498]}, "dispersion_cm-1": {"(ζ, 0, 0)": {"ζ = 0": [-103, -63, 0, 0, 0, 12, 46, 68, 70, 85, 88, 96, 104, 112, 120, 142, 142, 144, 153, 159, 164, 182, 198, 205, 205, 227, 266, 267, 269, 271, 300, 301, 309, 326, 332, 336, 337, 348, 362, 369, 386, 388, 399, 402, 405, 409, 420, 428, 454, 464, 500, 507, 513, 534, 558, 611, 645, 667, 677, 710, 1502, 1520, 1530, 1535, 1537, 1544, 1552, 1552, 3390, 3391, 3391, 3391, 3413, 3414, 3414, 3414, 3493, 3493, 3494, 3495, 3496, 3497, 3497, 3498], "ζ = 1/2*": [-45, -39, 33, 37, 39, 40, 49, 68, 77, 81, 94, 95, 111, 113, 127, 137, 146, 146, 154, 157, 167, 167, 181, 188, 209, 212, 257, 263, 265, 269, 299, 307, 325, 328, 329, 339, 341, 346, 351, 366, 385, 386, 398, 399, 409, 421, 421, 425, 466, 472, 499, 501, 517, 544, 554, 607, 647, 668, 674, 699, 1503, 1517, 1530, 1537, 1540, 1543, 1549, 1552, 3391, 3391, 3391, 3391, 3413, 3414, 3414, 3414, 3493, 3493, 3494, 3494, 3496, 3497, 3497, 3498], "ζ = 1": [-104, -75, 24, 31, 35, 39, 51, 62, 70, 71, 83, 87, 101, 115, 119, 134, 137, 153, 158, 162, 174, 181, 204, 206, 208, 224, 259, 267, 269, 287, 290, 309, 316, 322, 331, 335, 349, 354, 355, 366, 372, 373, 379, 402, 403, 411, 420, 455, 465, 470, 498, 514, 536, 536, 564, 628, 642, 669, 678, 710, 1501, 1520, 1530, 1534, 1538, 1544, 1550, 1553, 3390, 3391, 3391, 3392, 3413, 3414, 3414, 3414, 3492, 3493, 3494, 3494, 3496, 3497, 3497, 3498]}, "(0, ζ, 0)": {"ζ = 0": [-107, -63, 0, 0, 0, 12, 46, 68, 70, 85, 88, 88, 104, 112, 120, 131, 142, 145, 155, 164, 179, 182, 198, 205, 213, 227, 257, 267, 269, 284, 301, 303, 308, 322, 332, 336, 342, 348, 353, 362, 369, 387, 399, 399, 405, 409, 416, 454, 464, 471, 497, 513, 534, 537, 558, 626, 643, 667, 677, 711, 1501, 1520, 1530, 1535, 1537, 1544, 1551, 1552, 3390, 3391, 3391, 3393, 3413, 3414, 3414, 3414, 3493, 3493, 3494, 3495, 3496, 3497, 3497, 3498], "ζ = 1/2*": [-106, -70, 16, 21, 26, 32, 43, 67, 70, 81, 84, 88, 103, 114, 119, 133, 139, 150, 157, 163, 176, 182, 200, 206, 211, 226, 258, 268, 268, 285, 294, 309, 311, 322, 331, 336, 348, 348, 354, 362, 370, 382, 386, 403, 405, 409, 418, 454, 465, 470, 498, 514, 535, 537, 561, 627, 642, 668, 678, 711, 1501, 1520, 1530, 1534, 1538, 1544, 1551, 1552, 3390, 3391, 3391, 3392, 3413, 3414, 3414, 3414, 3492, 3493, 3494, 3495, 3496, 3497, 3497, 3498], "ζ = 1": [-104, -75, 24, 31, 35, 39, 51, 62, 70, 71, 83, 87, 101, 115, 119, 134, 137, 153, 158, 162, 174, 181, 204, 206, 208, 224, 259, 267, 269, 287, 290, 309, 316, 322, 331, 335, 349, 354, 355, 366, 372, 373, 379, 402, 403, 411, 420, 455, 465, 470, 498, 514, 536, 536, 564, 628, 642, 669, 678, 710, 1501, 1520, 1530, 1534, 1538, 1544, 1550, 1553, 3390, 3391, 3391, 3392, 3413, 3414, 3414, 3414, 3492, 3493, 3494, 3494, 3496, 3497, 3497, 3498]}, "(0, 0, ζ)": {"ζ = 0": [-102, -63, 0, 0, 0, 12, 46, 68, 70, 85, 88, 89, 104, 112, 120, 132, 142, 144, 153, 164, 175, 182, 198, 205, 213, 227, 267, 268, 269, 271, 300, 301, 317, 326, 332, 332, 336, 348, 357, 362, 369, 388, 399, 405, 409, 414, 428, 430, 454, 464, 498, 507, 513, 534, 558, 611, 647, 667, 677, 710, 1502, 1520, 1530, 1535, 1537, 1544, 1552, 1553, 3390, 3391, 3391, 3393, 3413, 3414, 3414, 3414, 3493, 3493, 3495, 3495, 3496, 3497, 3497, 3498], "ζ = 1/4*": [-86, -57, 18, 21, 33, 46, 54, 65, 66, 83, 86, 87, 107, 111, 116, 128, 143, 146, 153, 162, 165, 189, 194, 203, 205, 211, 263, 265, 268, 277, 296, 300, 326, 326, 332, 334, 339, 343, 363, 365, 380, 386, 397, 402, 408, 411, 432, 436, 449, 474, 496, 498, 507, 529, 563, 601, 651, 666, 678, 703, 1507, 1523, 1526, 1536, 1537, 1542, 1552, 1553, 3391, 3391, 3392, 3393, 3413, 3414, 3414, 3415, 3493, 3493, 3494, 3494, 3496, 3497, 3497, 3498], "ζ = 1/2": [-64, -64, 28, 28, 54, 54, 61, 61, 69, 69, 92, 92, 111, 111, 119, 119, 145, 145, 153, 153, 176, 176, 197, 197, 201, 201, 265, 265, 269, 269, 295, 295, 327, 327, 338, 338, 349, 349, 367, 367, 379, 379, 406, 406, 414, 414, 420, 420, 470, 470, 494, 494, 510, 510, 580, 580, 659, 659, 688, 688, 1518, 1518, 1530, 1530, 1539, 1539, 1552, 1552, 3392, 3392, 3392, 3392, 3413, 3413, 3414, 3414, 3493, 3493, 3494, 3494, 3497, 3497, 3498, 3498]}}, "density_of_states": {"bin_width_cm-1": 200, "percent_of_modes": [26, 23, 15, 5, 0, 0, 0, 10, 0, 0, 0, 0, 0, 0, 0, 0, 5, 14], "percent_imaginary": 2.1}, "mean_frequency_cm-1": null, "zero_point_energy_meV_per_atom": null, "vibrational_entropy_J_per_K_mol_atoms": null, "isochoric_heat_capacity_J_per_K_mol_atoms": null}, "ground_state": {"method": "r²SCAN", "program": "our DFT code", "energy_above_hull_meV_per_atom": 0, "magnetic_order": "antiferromagnetic"}, "notes_on_the_results": {"notes": ["There are imaginary modes at 6 of the 6 wavevectors that were calculated. The lowest calculated mode is 107i cm⁻¹ at Γ. It has 62% of its kinetic energy on H and 22% on N. H moves furthest. So the crystal would distort at 0 K, unless zero-point motion prevents it. Heat can make such a structure stable, which harmonic phonons can't show.", "The optical frequencies at Γ are without the shift of the longitudinal modes, which takes none above the highest.", "The sums over the modes don't count as values, since they need every mode to be real. With every imaginary mode, which is 2.1% of all, taken as a real one of the same size, the sums over the zone give a mean frequency of 1010 cm⁻¹, a zero-point energy of 187.9 meV per atom, and at 298 K an entropy of 18.6 and a heat capacity of 14.7 J/(K·mol of atoms). The lowest gap in the spectrum runs from 230 to 255 cm⁻¹.", "The forces are those of its calculated antiferromagnetic order at 0 K."]}, "run_times": {"this_property": ["Our DFT code, r²SCAN single point, 193 runs (spin-polarised): from 9 s (28 atoms, 48 k-points) to 81 s (56 atoms, 24 k-points) on 16 vCPUs, summing to 96 min.", "Our DFT code, PBEsol single point (28 atoms, 32 k-points, spin-polarised): 50 s on 4 vCPUs (Intel Xeon).", "Our DFT code, PBEsol single point (28 atoms, 135 k-points, spin-polarised): 14 s on 16 vCPUs (AMD EPYC).", "Our DFT code, PBEsol relaxation (28 atoms, 32 k-points, spin-polarised, 7 steps): 10 s on 16 vCPUs (AMD EPYC).", "Our DFT code, PBEsol single point with band energies, 2 runs (28 atoms, 135 k-points, spin-polarised): 20 s (bands at 30 k-points) and 23 s (bands at 83 k-points) on 16 vCPUs (AMD EPYC).", "Our DFT code, PBEsol DFPT permittivity and Born charges with their ground state (28 atoms, 48 k-points, further k-points of its own for the field's response, spin-polarised): 32 s on 16 vCPUs (AMD EPYC).", "phonopy, phonon spectrum and thermal properties from given force constants (28 atoms): 17 s on 4 vCPUs (AMD EPYC).", "phonopy, phonon density of states from given force constants (28 atoms): 8 s on 4 vCPUs (AMD EPYC).", "phonopy, phonon dispersion from given force constants (28 atoms): 2 s on 4 vCPUs (AMD EPYC).", "Together these used 26 vCPU-hours."]}}